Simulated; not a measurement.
{"formula": "GaCmO3", "space_group": "Pnma", "property": "effective masses", "method": {"name": "r²SCAN without spin–orbit coupling or phonons, as the bare bands' conductivity masses, averaged over each edge's carriers at 300 K", "program": "The DFT code and BoltzTraP2 26.3.1"}, "notes": ["A carrier's mass is the harmonic mean over directions.", "The distance to the next band is the least at one k-point, among the states within 0.1 eV of the edge.", "The moments are held in their order, which a real crystal may have lost at 300 K. Another order, even of nearly the same energy, can halve or double a heavy mass.", "In reality an actinide's 5f bands are much changed by spin–orbit coupling and by correlation, which are left out, so the figures for any edge that is made of them are only a rough guide.", "Coordinates of k are in the reciprocal axes of the conventional cell.", "The remaining notes are on the crystal's structure and ground state.", "Nearly all the compounds of Cm from which the hull is built are copies of like elements' compounds, so a missing competing phase is likelier than usual.", "The gap in r²SCAN is typically 20 to 30% too narrow, by our tests.", "With spin–orbit coupling a gap in r²SCAN is usually too narrow, so it needn't be nearer the real one than the gap without.", "r²SCAN can choose the wrong magnetic order, or give one to a crystal that really has none."], "caution": "Some of these results are doubtful; see the notes after them.", "structure": {"cell": {"a": 5.534, "b": 7.706, "c": 5.403}, "sites": [["Ga", "4a", 0, 0, 0], ["Cm", "4c", 0.0501, 0.25, 0.4876], ["O", "4c", 0.4782, 0.25, 0.5864], ["O", "8d", 0.2079, 0.546, 0.7082]], "relaxed_in": "r²SCAN", "starting_structure": "a guess, made by putting other elements into another crystal's structure, with its cell estimated from like compounds, by learned potentials and a fit to DFT's volumes"}, "values": {"electron_mass_mₑ": 0.4, "electron_masses_by_direction_mₑ": {"along a": 0.36, "along b": 0.42, "along c": 0.44}, "electron_density_of_states_mass_mₑ": 0.39, "effective_density_of_conduction_states_at_300_K_per_cm3": 6.2e+18, "conduction_bottom_at": "Γ", "distance_to_the_next_conduction_band_of_its_spin_eV": 0.69, "hole_mass_mₑ": 6.6, "hole_masses_by_direction_mₑ": {"along b": 5.6, "along a": 6.7, "along c": 8.1}, "hole_density_of_states_mass_mₑ": 14, "effective_density_of_valence_states_at_300_K_per_cm3": 1.3e+21, "valence_top_at": "zone-boundary point k = (0, 0.5, 0.5)", "distance_to_the_next_valence_band_of_its_spin_eV": 0.0}, "ground_state": {"method": "r²SCAN", "program": "dft", "energy_above_hull_meV_per_atom": 15, "magnetic_order": "antiferromagnetic"}, "notes_on_the_results": {"notes": ["Two bands of one spin meet at the valence top, to within 5 meV."], "on_the_method": {"known_error": "We have no test on magnets or on bands as narrow as its holes', whose masses depend strongly on the functional, and whose real carriers often hop as small polarons."}}, "run_times": {"this_property": ["r²SCAN single point with band energies, 6 runs (20 atoms, 180 k-points, spin-polarised): from 47 s (bands at 54 k-points) to 3.6 min (bands at 195 k-points) on 16 vCPUs, summing to 14 min.", "BoltzTraP2, band interpolation and Boltzmann transport (20 atoms, 16 bands, 530 irreducible k-points): 23 s on 4 vCPUs (AMD EPYC).", "Together these used 3.7 vCPU-hours."]}}